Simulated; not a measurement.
{"series": "Diffusion of Li along grain boundaries of Ir (fcc)", "what_changes": "the boundary", "about": "These values are gathered from the members' own records, and the series may have further members that aren't given here. A pair of members is compared in the methods that have both. The methods disagree on it if two put it in opposite orders, each by more than any stated margin, and it's otherwise too close to tell if one is within that margin. Signs are counted likewise. A percentage is null where the mean size is within the margin. Agreement between methods doesn't show that they're right.", "quantities": [{"quantity": "activation energy in the easiest direction, in eV", "methods_and_checks": ["r²SCAN forms and saddles in the DFT code, from a learned potential's search, with the other methods as single points on those structures, scaled to their own lattices. They're at 0 K, with one defect in a small periodic cell. Each activation energy counts from the lowest state in its own cell, so a boundary that binds the mover can have a higher one than the crystal and still carry more. H, B, C, N and O were made to travel only as interstitials. This sort missed its lab check, of activation energies in metals. Differences between guests in one metal were off by 0.41 eV, or 148% of their measured size. Differences between metals' self-diffusion were off by 0.50 eV, or 54% of their measured size. Most guests' measurements are of the triple product, which includes segregation, and were compared with the route's top over the guest in the perfect crystal. The median of three of our higher-energy boundaries stood for a polycrystal. Each was taken in its easiest direction, though a real polycrystal needs the harder ones too."], "members": [{"member": "Σ11 (113)[1-10] symmetric tilt boundary", "r²SCAN": 2.75, "PBEsol": 2.99, "RPBE": 2.56}, {"member": "Σ5 (210)[001] symmetric tilt boundary", "r²SCAN": 2.3, "PBEsol": 2.22, "RPBE": 2.12}, {"member": "Σ5 (310)[001] symmetric tilt boundary", "r²SCAN": 2.26, "PBEsol": 2.29, "RPBE": 2.12}], "agreement": {"margin": 0.05, "all methods": {"on_each_member's_sign": {"agree": 3, "disagree": 0}, "on_each_pair's_order": {"agree": 2, "disagree": 0, "too_close_to_tell": 1}}, "PBEsol against r²SCAN": {"on_each_member's_sign": {"agree": 3, "disagree": 0}, "on_each_pair's_order": {"agree": 2, "disagree": 0, "too_close_to_tell": 1}, "mean_difference": 0.0633, "mean_absolute_difference_as_percent_of_the_mean_size": 4.8, "mean_absolute_difference_in_changes_between_members_as_percent_of_their_mean_size": 65.3}, "RPBE against r²SCAN": {"on_each_member's_sign": {"agree": 3, "disagree": 0}, "on_each_pair's_order": {"agree": 2, "disagree": 0, "too_close_to_tell": 1}, "mean_difference": -0.17, "mean_absolute_difference_as_percent_of_the_mean_size": 7.0, "mean_absolute_difference_in_changes_between_members_as_percent_of_their_mean_size": 10.2}}}, {"quantity": "segregation energy of the lowest state, in eV (negative where it's bound)", "methods_and_checks": ["r²SCAN forms and saddles in the DFT code, from a learned potential's search, with the other methods as single points on those structures, scaled to their own lattices. They're at 0 K, with one defect in a small periodic cell. Each activation energy counts from the lowest state in its own cell, so a boundary that binds the mover can have a higher one than the crystal and still carry more. H, B, C, N and O were made to travel only as interstitials. This sort missed its lab check, of activation energies in metals. Differences between guests in one metal were off by 0.41 eV, or 148% of their measured size. Differences between metals' self-diffusion were off by 0.50 eV, or 54% of their measured size. Most guests' measurements are of the triple product, which includes segregation, and were compared with the route's top over the guest in the perfect crystal. The median of three of our higher-energy boundaries stood for a polycrystal. Each was taken in its easiest direction, though a real polycrystal needs the harder ones too."], "members": [{"member": "Σ11 (113)[1-10] symmetric tilt boundary", "r²SCAN": -0.14, "PBEsol": -0.15, "RPBE": -0.13}, {"member": "Σ5 (210)[001] symmetric tilt boundary", "r²SCAN": -0.18, "PBEsol": -0.17, "RPBE": -0.2}, {"member": "Σ5 (310)[001] symmetric tilt boundary", "r²SCAN": -0.29, "PBEsol": -0.31, "RPBE": -0.33}], "agreement": {"margin": 0.05, "all methods": {"on_each_member's_sign": {"agree": 3, "disagree": 0}, "on_each_pair's_order": {"agree": 2, "disagree": 0, "too_close_to_tell": 1}}, "PBEsol against r²SCAN": {"on_each_member's_sign": {"agree": 3, "disagree": 0}, "on_each_pair's_order": {"agree": 2, "disagree": 0, "too_close_to_tell": 1}, "mean_difference": -0.00667, "mean_absolute_difference_as_percent_of_the_mean_size": 6.6, "mean_absolute_difference_in_changes_between_members_as_percent_of_their_mean_size": 20.0}, "RPBE against r²SCAN": {"on_each_member's_sign": {"agree": 3, "disagree": 0}, "on_each_pair's_order": {"agree": 2, "disagree": 0, "too_close_to_tell": 1}, "mean_difference": -0.0167, "mean_absolute_difference_as_percent_of_the_mean_size": 11.5, "mean_absolute_difference_in_changes_between_members_as_percent_of_their_mean_size": 33.3}}}, {"quantity": "activation energy in the easiest direction less the perfect crystal's, in eV", "methods_and_checks": ["r²SCAN forms and saddles in the DFT code, from a learned potential's search, with the other methods as single points on those structures, scaled to their own lattices. They're at 0 K, with one defect in a small periodic cell. Each activation energy counts from the lowest state in its own cell, so a boundary that binds the mover can have a higher one than the crystal and still carry more. H, B, C, N and O were made to travel only as interstitials. This sort missed its lab check, of activation energies in metals. Differences between guests in one metal were off by 0.41 eV, or 148% of their measured size. Differences between metals' self-diffusion were off by 0.50 eV, or 54% of their measured size. Most guests' measurements are of the triple product, which includes segregation, and were compared with the route's top over the guest in the perfect crystal. The median of three of our higher-energy boundaries stood for a polycrystal. Each was taken in its easiest direction, though a real polycrystal needs the harder ones too."], "members": [{"member": "Σ11 (113)[1-10] symmetric tilt boundary", "r²SCAN": -1.38, "PBEsol": -1.45, "RPBE": -1.33}, {"member": "Σ5 (210)[001] symmetric tilt boundary", "r²SCAN": -1.83, "PBEsol": -2.23, "RPBE": -1.78}, {"member": "Σ5 (310)[001] symmetric tilt boundary", "r²SCAN": -1.87, "PBEsol": -2.15, "RPBE": -1.77}], "agreement": {"margin": 0.05, "all methods": {"on_each_member's_sign": {"agree": 3, "disagree": 0}, "on_each_pair's_order": {"agree": 2, "disagree": 0, "too_close_to_tell": 1}}, "PBEsol against r²SCAN": {"on_each_member's_sign": {"agree": 3, "disagree": 0}, "on_each_pair's_order": {"agree": 2, "disagree": 0, "too_close_to_tell": 1}, "mean_difference": -0.25, "mean_absolute_difference_as_percent_of_the_mean_size": 14.8, "mean_absolute_difference_in_changes_between_members_as_percent_of_their_mean_size": 67.3}, "RPBE against r²SCAN": {"on_each_member's_sign": {"agree": 3, "disagree": 0}, "on_each_pair's_order": {"agree": 2, "disagree": 0, "too_close_to_tell": 1}, "mean_difference": 0.0667, "mean_absolute_difference_as_percent_of_the_mean_size": 3.9, "mean_absolute_difference_in_changes_between_members_as_percent_of_their_mean_size": 10.2}}}, {"quantity": "activation energy of that mover's dilute flux in the easiest direction less the perfect crystal's, in eV (with the segregation energy counted)", "methods_and_checks": ["r²SCAN forms and saddles in the DFT code, from a learned potential's search, with the other methods as single points on those structures, scaled to their own lattices. They're at 0 K, with one defect in a small periodic cell. Each activation energy counts from the lowest state in its own cell, so a boundary that binds the mover can have a higher one than the crystal and still carry more. H, B, C, N and O were made to travel only as interstitials. This sort missed its lab check, of activation energies in metals. Differences between guests in one metal were off by 0.41 eV, or 148% of their measured size. Differences between metals' self-diffusion were off by 0.50 eV, or 54% of their measured size. Most guests' measurements are of the triple product, which includes segregation, and were compared with the route's top over the guest in the perfect crystal. The median of three of our higher-energy boundaries stood for a polycrystal. Each was taken in its easiest direction, though a real polycrystal needs the harder ones too."], "members": [{"member": "Σ11 (113)[1-10] symmetric tilt boundary", "r²SCAN": -1.52, "PBEsol": -1.6, "RPBE": -1.46}, {"member": "Σ5 (210)[001] symmetric tilt boundary", "r²SCAN": -2.01, "PBEsol": -2.4, "RPBE": -1.98}, {"member": "Σ5 (310)[001] symmetric tilt boundary", "r²SCAN": -2.16, "PBEsol": -2.46, "RPBE": -2.1}], "agreement": {"margin": 0.05, "all methods": {"on_each_member's_sign": {"agree": 3, "disagree": 0}, "on_each_pair's_order": {"agree": 3, "disagree": 0}}, "PBEsol against r²SCAN": {"on_each_member's_sign": {"agree": 3, "disagree": 0}, "on_each_pair's_order": {"agree": 3, "disagree": 0}, "mean_difference": -0.257, "mean_absolute_difference_as_percent_of_the_mean_size": 13.5, "mean_absolute_difference_in_changes_between_members_as_percent_of_their_mean_size": 48.4}, "RPBE against r²SCAN": {"on_each_member's_sign": {"agree": 3, "disagree": 0}, "on_each_pair's_order": {"agree": 3, "disagree": 0}, "mean_difference": 0.05, "mean_absolute_difference_as_percent_of_the_mean_size": 2.6, "mean_absolute_difference_in_changes_between_members_as_percent_of_their_mean_size": 4.7}}}]}